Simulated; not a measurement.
{"material": "amorphous Si₄₉Y₄₂Al₉ oxynitride with 10% N", "family": "silicate, aluminate and oxynitride glasses", "design": {"Al": 9, "Mg": 0, "Sr": 0, "La": 0, "Y": 42, "Sc": 0, "Ta": 0, "Ti": 0, "nitrogen": 10}, "nominal_atomic_percent": {"Si": 18.41, "Y": 15.78, "Al": 3.38, "O": 56.19, "N": 6.24}, "method": "One small cell of this glass, which a learned potential quenched from the melt. r²SCAN in the DFT code relaxed the atoms without spin, in a cell whose volume the potential had set, and HSE06 was run on the result. A gap lies between a cell's highest filled and lowest empty levels at Γ, so tail and defect states count. The formation energy is from the elements' crystals and O₂ and N₂ molecules, with no correction. The quench is many orders of magnitude faster than any real melt's, and the glass has no hydrogen or pores, so a deposited film may be denser or lighter. This composition may crystallise, unmix or lose nitrogen when it is really melted.", "check_against_measurements": "None of these values has been checked against measurements.", "atoms_in_the_cell": {"Al": 3, "N": 5, "O": 43, "Si": 14, "Y": 12}, "shows_crystalline_order": false, "formation_energy_ev_per_atom": -3.082, "r2scan_gap_ev": 3.773, "hse06_gap_ev": 4.619, "relaxation": {"converged": true, "steps": 8, "energy_change_ev": -0.099, "largest_force_left_ev_per_angstrom": 0.042}, "structure_from_the_learned_potential": {"cubic_cell_side_angstrom": 10.074, "positions_angstrom": {"Al": [[8.443, 0.679, 5.417], [9.531, 1.051, 0.028], [5.948, 1.607, 7.521]], "N": [[7.131, 2.984, 7.936], [9.432, 4.488, 7.464], [1.143, 3.59, 2.587], [0.669, 5.387, 4.809], [1.832, 3.28, 9.897]], "O": [[2.862, 1.536, 1.458], [2.322, 7.528, 5.312], [9.656, 1.855, 8.506], [2.384, 1.357, 6.894], [0.234, 0.388, 5.524], [8.355, 3.757, 3.132], [6.167, 3.78, 1.198], [7.652, 9.144, 4.811], [5.713, 0.009, 2.119], [0.475, 6.656, 7.339], [1.771, 7.085, 10.046], [5.312, 1.869, 5.894], [9.467, 4.942, 1.05], [8.325, 7.33, 2.835], [6.42, 5.452, 8.851], [6.618, 8.387, 8.255], [2.642, 0.517, 4.404], [1.505, 2.831, 5.077], [7.464, 6.563, 5.388], [1.272, 7.597, 2.884], [4.036, 7.801, 8.565], [5.87, 7.505, 1.095], [5.384, 2.722, 3.372], [2.046, 4.63, 7.192], [4.661, 3.05, 8.287], [3.605, 4.105, 1.808], [7.367, 0.463, 7.062], [4.93, 0.285, 8.268], [7.981, 0.178, 9.759], [5.46, 4.716, 6.466], [9.804, 7.836, 4.988], [2.09, 9.426, 8.848], [9.128, 2.265, 1.249], [4.935, 8.581, 6.172], [5.607, 5.324, 3.279], [4.475, 8.306, 3.349], [9.117, 8.783, 7.781], [3.173, 4.675, 4.447], [3.593, 8.828, 0.924], [7.42, 1.364, 4.091], [0.38, 9.918, 1.023], [8.659, 6.892, 9.769], [8.724, 2.404, 5.974]], "Si": [[5.09, 4.024, 2.432], [2.853, 8.209, 9.624], [0.648, 5.197, 6.569], [5.082, 8.782, 7.767], [1.647, 4.16, 4.108], [1.634, 1.249, 5.449], [1.058, 7.046, 4.404], [9.567, 3.666, 2.054], [5.933, 4.173, 8.008], [2.353, 3.114, 1.392], [8.804, 2.9, 7.55], [5.045, 8.618, 1.827], [8.224, 7.654, 4.44], [7.819, 9.549, 8.306]], "Y": [[2.159, 9.799, 2.456], [1.035, 8.716, 6.923], [5.482, 0.113, 4.508], [2.922, 1.504, 9.063], [8.135, 6.574, 7.685], [7.004, 1.806, 1.982], [7.165, 5.826, 1.022], [3.591, 3.363, 6.248], [4.513, 6.623, 4.83], [7.007, 3.516, 4.883], [0.845, 5.107, 9.325], [9.834, 7.79, 1.199]]}}, "structure_relaxed_by_dft": {"cubic_cell_side_angstrom": 10.074, "positions_angstrom": {"Al": [[8.448, 0.66, 5.423], [9.517, 1.074, 0.029], [5.936, 1.601, 7.504]], "N": [[7.1, 3.016, 7.812], [9.422, 4.497, 7.456], [1.135, 3.537, 2.59], [0.667, 5.38, 4.806], [1.815, 3.238, 9.899]], "O": [[2.892, 1.526, 1.438], [2.329, 7.505, 5.317], [9.597, 1.878, 8.518], [2.341, 1.325, 6.895], [0.229, 0.365, 5.505], [8.349, 3.756, 3.156], [6.149, 3.81, 1.207], [7.672, 9.121, 4.81], [5.671, 0.052, 2.145], [0.477, 6.66, 7.324], [1.794, 7.074, 10.049], [5.26, 1.825, 5.897], [9.457, 4.903, 1.052], [8.354, 7.317, 2.841], [6.417, 5.449, 8.832], [6.653, 8.386, 8.26], [2.612, 0.549, 4.382], [1.504, 2.836, 5.102], [7.505, 6.539, 5.39], [1.285, 7.586, 2.876], [4.075, 7.784, 8.602], [5.923, 7.581, 1.082], [5.417, 2.83, 3.417], [2.041, 4.638, 7.19], [4.649, 3.048, 8.278], [3.598, 4.083, 1.794], [7.366, 0.466, 7.057], [4.952, 0.275, 8.289], [7.989, 0.166, 9.757], [5.384, 4.742, 6.447], [9.834, 7.834, 4.985], [2.118, 9.411, 8.854], [9.08, 2.253, 1.27], [4.958, 8.557, 6.2], [5.547, 5.441, 3.2], [4.498, 8.301, 3.358], [9.139, 8.8, 7.763], [3.165, 4.649, 4.415], [3.6, 8.835, 0.939], [7.385, 1.36, 4.133], [0.376, 9.941, 1.024], [8.694, 6.859, 9.771], [8.785, 2.383, 5.956]], "Si": [[5.074, 4.086, 2.436], [2.875, 8.195, 9.638], [0.648, 5.2, 6.566], [5.111, 8.769, 7.796], [1.63, 4.151, 4.1], [1.609, 1.245, 5.445], [1.07, 7.035, 4.39], [9.544, 3.646, 2.069], [5.894, 4.192, 7.981], [2.352, 3.096, 1.388], [8.795, 2.911, 7.522], [5.061, 8.639, 1.84], [8.253, 7.632, 4.445], [7.837, 9.557, 8.296]], "Y": [[2.162, 9.816, 2.438], [1.068, 8.705, 6.919], [5.494, 0.081, 4.537], [2.931, 1.505, 9.07], [8.162, 6.576, 7.686], [6.974, 1.864, 2.028], [7.159, 5.841, 1.007], [3.569, 3.352, 6.233], [4.5, 6.592, 4.836], [7.037, 3.507, 4.936], [0.835, 5.095, 9.348], [9.829, 7.795, 1.211]]}}, "run_times": ["a learned potential's quench at 7 K/ps in LAMMPS, 4 melts to a run, 4 runs (399 to 402 atoms): 3,704 to 3,891 s each on 4 vCPUs (AMD EPYC).", "a learned potential's quench of 6 small cells in LAMMPS (80 atoms): 207 s on 4 vCPUs (AMD EPYC).", "r²SCAN relaxation, 6 runs (77 to 80 atoms): 37 to 94 s each on 16 vCPUs (Intel Xeon).", "r²SCAN single point, 6 runs (77 to 80 atoms): 8 to 13 s each on 16 vCPUs (Intel Xeon).", "HSE06 single point, 6 runs (77 to 80 atoms): 20 to 43 s each on 16 vCPUs (Intel Xeon)."]}